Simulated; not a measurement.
{"property": "ideal tensile strength", "host": "NbAl3", "host_structure": "D0₂₂", "load": "tension along [0 0 1]", "hydrostatic_pressure_GPa": -2, "series": ["The ideal strength of D0₂₂ NbAl3 in tension along [0 0 1], by pressure"], "definition": "The crystal is stretched along [0 0 1], which is z, with its atoms and the other five stresses relaxed. The x axis is along [1 0 0]. The pressure, which is negative in tension, is applied first and kept. Strains are from that state, and stresses are beyond it. The ideal strength is the first peak of the true stress against the engineering strain, along a path that keeps the cell's periodicity and the symmetry that the load leaves. It is an upper bound for a crystal with no defects, and real ones usually fail far below it.", "method": "r²SCAN, PBEsol and RPBE each relaxed the crystal and followed its own path, in VASP 6.6.1 (a patched build), in a cell of 4 atoms with 3,087 k-points and Methfessel–Paxton smearing of 0.2 eV. All values are from plane waves to 600 eV and the PAW datasets Nb_sv_GW and Al. Stresses were corrected for the basis's Pulay stress. An optimiser of ours relaxed whatever the load's symmetry leaves free, until what was left should change the stress by about 1% or 0.02 GPa, though a point, even the peak, can be some 6% high where the crystal is about to give way. The highest point was then nudged, within that symmetry, and relaxed again more tightly. A fall of under 2% or 0.12 GPa isn't counted as a peak. The peak is the highest calculated point, so its strain can be off by half a step, and its stress can be about 2% low. The runs had no spin, and at the highest stress a start from parallel moments found no lower state. r²SCAN's path was tested near its highest stress, and further back if it was unstable there. The test took the phonons by finite displacements (Phonopy), at the 8 wavevectors of a supercell of 32 atoms with 128 k-points, and long waves in every direction from the elastic constants under that stress. It misses instabilities at other wavevectors, and any that has healed by that strain. Wavevectors are in the conventional cell's reciprocal vectors. A long wave's stiffness isn't given where a phonon at Γ is imaginary. There is no spin–orbit coupling, zero-point motion or temperature.", "known_errors": "Values of this sort haven't been checked against measurements. In a sample of cases, a finer k-mesh with less smearing moved most peaks by under 1%, but several metals' by up to 7%. Where a curve pauses, the mesh can also decide whether that pause counts as the first peak, and so change the value severalfold. Single points in a second code, our DFT code, on the same structures gave most peak stresses within 2%, and all over 1 GPa within 6%. A metal's first slope is less certain than its peak. ", "peak_stress_GPa": {"r2SCAN": 30.4, "PBEsol": 29.3, "RPBE": 26.0}, "agreement": "The methods span 4.4 GPa, or 15% of their mean size.", "strain_at_the_peak_percent": {"r2SCAN": 25.0, "PBEsol": 25.0, "RPBE": 22.5}, "how_the_path_ends": {"r2SCAN, PBEsol and RPBE": "The stress passes through a smooth peak."}, "earlier_instability": "In r²SCAN the path becomes unstable at about 15.8% strain and 27.5 GPa, which is 90% of its highest stress, by a soft phonon at q = (0.5, 0.5, 0). Beyond that the crystal would leave this path. It may fail there, or turn into a less symmetric form that carries more, which wasn't followed.", "unstrained_crystal": {"space_group": "I4/mmm (139)", "conventional_cell_to_which_the_indices_refer": {"r2SCAN": {"a_ang": 3.851, "c_ang": 8.618}, "PBEsol": {"a_ang": 3.844, "c_ang": 8.618}, "RPBE": {"a_ang": 3.896, "c_ang": 8.732}}, "structure_r2SCAN": {"cell_ang": [[-1.925, 1.925, 4.309], [1.925, -1.925, 4.309], [1.925, 1.925, -4.309]], "atoms_ang": ["Nb 0.000 0.000 0.000", "Al 0.000 0.000 4.309", "Al 0.000 1.925 2.154", "Al 1.925 0.000 2.154"]}}, "path_r2SCAN": {"columns": ["strain_percent", "stress_GPa", "enthalpy_meV_per_atom", "volume_change_percent", "strain_along_x_percent", "strain_along_y_percent", "the_Nb–Al_bond_that_stretches_most_ang"], "rows": ["0.0 | 0.0 | 0.0 | 0.0 | 0.0 | 0.0 | 2.889", "1.0 | 2.63 | 1.3 | 0.8 | -0.1 | -0.1 | 2.904", "2.5 | 6.36 | 8.0 | 1.9 | -0.3 | -0.3 | 2.926", "5.0 | 12.0 | 30.9 | 3.9 | -0.5 | -0.5 | 2.964", "7.5 | 16.9 | 66.7 | 6.1 | -0.7 | -0.7 | 3.004", "10.0 | 21.0 | 113.4 | 8.3 | -0.8 | -0.8 | 3.044", "12.5 | 24.3 | 169.1 | 10.5 | -0.9 | -0.9 | 3.085", "15.0 | 26.9 | 231.9 | 12.7 | -1.0 | -1.0 | 3.126", "17.5 | 28.7 | 299.9 | 15.0 | -1.1 | -1.1 | 3.168", "20.0 | 29.8 | 371.3 | 17.2 | -1.2 | -1.2 | 3.21", "22.5 | 30.4 | 444.6 | 19.4 | -1.3 | -1.3 | 3.252", "25.0 | 30.4 | 518.6 | 21.6 | -1.4 | -1.4 | 3.295", "27.5 | 30.0 | 591.9 | 23.8 | -1.5 | -1.5 | 3.338", "30.0 | 29.3 | 663.7 | 26.1 | -1.5 | -1.5 | 3.382"]}, "tests_of_stability_r2SCAN": {"columns": ["strain_percent", "lowest_phonon", "stiffness_of_the_softest_long_wave_GPa"], "rows": ["12.5 | 2.39 THz at q = (0.5, 0.5, 0) | 45.2", "15.0 | 1.18 THz at q = (0.5, 0.5, 0) | 37.3", "17.5 | 1.68i THz at q = (0.5, 0.5, 0) | 27.6", "20.0 | 2.70i THz at q = (0.5, 0.5, 0) | –"]}, "path_PBEsol_strain_percent_and_stress_GPa": "0.0 0.0; 1.0 2.53; 2.5 6.13; 5.0 11.6; 7.5 16.3; 10.0 20.2; 12.5 23.4; 15.0 25.8; 17.5 27.5; 20.0 28.6; 22.5 29.2; 25.0 29.3; 27.5 28.9; 30.0 28.3", "path_RPBE_strain_percent_and_stress_GPa": "0.0 0.01; 1.0 2.33; 2.5 5.62; 5.0 10.6; 7.5 14.8; 10.0 18.4; 12.5 21.2; 15.0 23.3; 17.5 24.7; 20.0 25.6; 22.5 26.0; 25.0 25.9; 27.5 25.5; 30.0 24.8", "at_the_highest_stress_r2SCAN": {"space_group": "I4/mmm (139)", "stresses_xx_yy_zz_yz_xz_xy_GPa_tension_positive": [0.0, 0.0, 30.4, 0.0, 0.0, 0.0], "bonds_in_the_cell_with_their_lengths_unstrained_and_here_ang": ["8 Nb–Al: 2.89 to 3.30", "8 Al–Al: 2.89 to 3.30", "4 Nb–Al: 2.72 to 2.69", "4 Al–Al: 2.72 to 2.69"], "structure": {"cell_ang": [[-1.899, 1.899, 5.386], [1.899, -1.899, 5.386], [1.899, 1.899, -5.386]], "atoms_ang": ["Nb 0.000 0.000 0.000", "Al 0.000 0.000 5.386", "Al 0.000 1.899 2.693", "Al 1.899 0.000 2.693"]}}, "run_times": ["r²SCAN relaxation of the crystal, in VASP, 2 runs (4 atoms): 342 to 722 s each on 16 vCPUs (AMD EPYC, Intel Xeon).", "r²SCAN relaxations along the path, in VASP, 2 runs (4 atoms): 1,053 to 1,299 s each on 16 vCPUs (AMD EPYC).", "r²SCAN single point at the peak, and a trial of moments, in VASP (4 atoms): 585 s on 16 vCPUs (AMD EPYC).", "r²SCAN phonons and stiffness of the unstrained crystal, in VASP (32 atoms): 5,126 s on 32 vCPUs (AMD EPYC).", "r²SCAN phonons and stiffness of the strained crystal, in VASP, 4 runs (32 atoms): 3,329 to 5,398 s each on 32 vCPUs (AMD EPYC, Intel Xeon).", "PBEsol relaxation of the crystal, in VASP (4 atoms): 85 s on 16 vCPUs (AMD EPYC).", "PBEsol relaxations along the path, in VASP (4 atoms): 496 s on 16 vCPUs (Intel Xeon).", "RPBE relaxation of the crystal, in VASP (4 atoms): 97 s on 16 vCPUs (Intel Xeon).", "RPBE relaxations along the path, in VASP (4 atoms): 542 s on 16 vCPUs (Intel Xeon)."]}